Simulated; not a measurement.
{"material": "P6/mmm AlB₂(0001) on R-3m CuInO₂(01-12)", "family": "metals on semiconductors and insulators", "design": {"substrate": "CuInO2", "film": "AlB2", "fit": 1}, "method": "One abrupt interface between two stoichiometric slabs in vacuum, at 0 K, with the film strained to the substrate. Indices are on the axes of each space group's standard setting. Each crystal was relaxed beforehand in r²SCAN+rVV10 in VASP. The learned potential PET-MAD ranked its faces and endings, and with D3 chose the arrangement, and but for magnetic metals and some other magnets set the film's thinning and inner displacements and each slab's far face, which DFT holds as they are. r²SCAN+rVV10 in our DFT code (PAW, 480 eV, dipole correction) relaxed up to 6 Å on each side of the interface, and the same atoms of each slab alone, for up to three pairs of endings. The values are those of the pair with the highest work of separation less the cost of its two cuts, which is the potential's less what the bare slabs gain in DFT. Band edges are those of the unstrained bulk crystals in HSE06, plus any spin–orbit shift from r²SCAN in VASP, lined up by the atoms' potentials in each slab's middle, and followed to the interface along any field there.", "check_against_measurements": {"summary": "The barriers were compared with published measurements on 249 pairs, whatever face was measured and with a pair's two barriers related by its measured gap, and were 0.45 eV off for electrons and 0.53 for holes (root mean square), with the largest misses on wide gaps. Their differences between two substrates under one metal beat predicting none, though for electrons only narrowly without the gaps of over 5 eV, but those between two metals on one substrate didn't: they were 0.44 eV off against 0.38, though 70% of those measured at 0.2 eV or more had the right sign. The works were compared with those of 62 pairs, mostly from liquid drops on ceramics or glass and then raised by 28% (the median by which the solid metals' calculated surface energies exceed their liquids' measured surface tensions), and were 0.76 J/m² too high on average, most of all on nitrides, SiC and diamond, and their differences were worse than predicting none (1.04 against 0.54 J/m²). The dipole is unchecked. Where two metals' barriers were calculated to differ by 0.65 eV or more, the measured difference was typically a third of that, so a ranking of metals is the calculation's, and may not hold in real contacts. The 25 electron barriers that were calculated at 0.6 eV or less, with 1.5 eV or more for holes, were 0.5 eV too low on average. About a fifth of the library was added after this comparison: most of its magnets, ordered alloys and semimetals, every crystal of over 24 atoms, and those with Pr, Nd or a noble gas. Eleven electron barriers with those metals, seven of them Cr's, were then 0.77 eV off, or 0.43 without Cr on BN, which was 2.2 eV too low. Three more were stopped unfinished.", "properties": {"electron barrier": {"bar": "missed, with an error in a change of substrate of 0.63 eV, against a bar of 0.40 and 1.31 for predicting no change", "least_change_taken_as_resolved": "0.65 eV"}, "hole barrier": {"bar": "missed, with an error in a change of substrate of 0.80 eV, against a bar of 0.40 and 1.71 for predicting no change", "least_change_taken_as_resolved": "0.8 eV"}}, "failed": {"a barrier's change between two metals on one substrate": "an error of 0.44 eV, against a bar of 0.40 and 0.38 for predicting no change", "work of separation": "an error in a change of 1.04 J/m², against a bar of 0.45 and 0.54 for predicting no change"}}, "known_limit": "Against measurements of liquid metals on crystals with a gap, this method's works of separation did worse than predicting no change. They are those of ideal, clean faces, and can be many times the measured ones, above all on diamond, SiC and nitrides. Our DFT code often warns that a k-mesh, which is shifted off Γ, lacks the crystal's symmetry. For 107 bulk crystals with that warning, the HSE06 gaps were within 0.1 eV of VASP's. Its effect on the slabs is untested.", "warnings": ["Nothing tests how far the two crystals would react in time, or whether this interface could be grown. Other faces, endings or oxygen contents can give very different values."], "caution": "Some of these results are doubtful; see the notes after them.", "substrate": {"formula": "CuInO2", "space_group": "R-3m", "lattice_lengths_A": [3.299, 3.299, 17.358], "face": "(01-12)", "cells_in_the_ending": 1, "outer_planes_before_relaxing": "O, CuIn at 0.6 Å, O at 1.1 Å, O at 2.7 Å", "on_the_relaxed_bare_face": "each element's outermost atom lies at a depth of 0.0 Å for O, 0.6 Å for Cu and 0.6 Å for In", "hse06_gap_eV": 1.69, "r2scan_rvv10_gap_without_spin_orbit_coupling_eV": 0.66, "spin_orbit_coupling_included": true, "bare_ionisation_energy_eV": 5.67, "bare_electron_affinity_eV": 3.98}, "film": {"formula": "AlB2", "space_group": "P6/mmm", "lattice_lengths_A": [2.988, 2.988, 3.265], "face": "(0001)", "cells_in_the_ending": 1, "outer_planes_before_relaxing": "Al, B₂ at 1.6 Å", "on_the_relaxed_bare_face": "each element's outermost atom lies at a depth of 0.0 Å for Al and 1.8 Å for B", "note": "The lattice lengths are the unstrained crystal's, and the bare levels the strained film's.", "bare_work_function_eV": 4.37}, "fit": "8 cells of AlB₂(0001) on 3 of CuInO₂(01-12), with [11-20] along [01-1-1], in 60.3 Å² and 204 atoms; the film is strained by +1.9% and −4.4% in the plane and +0.5% along its normal", "values": {"electron_barrier_eV": 0.28, "hole_barrier_eV": 1.4, "work_of_separation_J_per_m2": 2.42, "shortest_distance_across_A": 1.79, "interface_dipole_eV": 0.1}, "standard_errors": {"electron_barrier_eV": 0.2, "hole_barrier_eV": 0.2, "interface_dipole_eV": 0.2}, "definitions": {"electron_barrier_eV": "The substrate's conduction edge less the Fermi level.", "hole_barrier_eV": "The Fermi level less the substrate's valence edge.", "work_of_separation_J_per_m2": "The energy to part the interface into two relaxed slabs, with the film still strained.", "shortest_distance_across_A": "The shortest distance between an atom of the substrate and one of the film.", "interface_dipole_eV": "How far joining raises the film's levels against the substrate's, from where a common vacuum level puts them.", "standard_errors": "Rough allowances for tied endings, a field in a slab, charge in r²SCAN's bands or a semimetal's gap on the k-mesh. They aren't statistical, and leave out the method's own error."}, "search": ["the learned potential PET-MAD, with D3's dispersion, relaxed 32 placings of 2 pairs of endings, and has a work of separation of 2.11 J/m² for this one", "CuInO₂ ends, before relaxing and in one cell of its face, in O, CuIn at 0.6 Å, O at 1.1 Å, O at 2.7 Å", "AlB₂ ends, before relaxing and in one cell of its face, in Al, B₂ at 1.6 Å"], "other_endings": ["in the same DFT with AlB₂ ending in B₂, Al at 1.6 Å, which ranks 1.14 J/m² behind: electron barrier 0.78 eV, hole barrier 0.90 eV, dipole +1.20 eV and work of separation 1.24 J/m², with a bare work function of 5.97 eV for AlB₂ and B–O nearest across (its joined cell's furthest atom, of O, moved 1.00 Å)"], "bonding": "shortest distance across 1.79 Å (Al–O, the film's atom first); contacts within 1.17 times their covalent radii and 0.7 Å of both atoms' shortest: Al–O 14.9 per nm² at 1.79–1.96 Å, Al–Cu 5.0 per nm² at 2.33–2.50 Å, Al–In 1.7 per nm² at 2.76 Å", "structure": {"cell_A": [[0.0, 6.091, 0.0], [-9.898, 0.0, 0.0], [0.0, 0.0, 50.4]], "symbols": "O Cu In O O Cu In O O Cu In O O Cu In O O Cu In O O Cu In O O Cu In O O Cu In O O Cu In O O Cu In O O Cu In O O Cu In O O Cu In O O Cu In O O Cu In O O Cu In O O Cu In O O Cu In O O Cu In O O Cu In O O Cu In O O Cu In O O Cu In O O Cu In O O Cu In O O Cu In O O Cu In O B B Al B B Al B B Al B B Al B B Al B B Al B B Al B B Al B B Al B B Al B B Al B B Al B B Al B B Al B B Al B B Al B B Al B B Al B B Al B B Al B B Al B B Al B B Al B B Al B B Al B B Al B B Al B B Al B B Al B B Al B B Al B B Al", "substrate_atoms": 108, "positions_from_the_learned_potential_A": [[-3.3, 0.64, 7.15], [-3.3, 5.0, 7.75], [-4.95, 1.77, 7.75], [-3.3, 3.21, 8.17], [-4.95, 1.6, 9.9], [-4.95, 5.95, 10.46], [-3.3, 2.92, 10.36], [-4.95, 4.2, 10.96], [-3.3, 2.47, 12.51], [-3.3, 0.73, 13.08], [-4.95, 3.78, 13.08], [-3.3, 5.08, 13.65], [-4.95, 3.36, 15.22], [-4.95, 1.62, 15.79], [-3.3, 4.67, 15.79], [-4.95, 5.98, 16.37], [-3.3, 4.26, 17.94], [-3.3, 2.52, 18.51], [-4.95, 5.56, 18.51], [-3.3, 0.78, 19.08], [-4.95, 5.15, 20.65], [-4.95, 3.41, 21.22], [-3.3, 0.37, 21.22], [-4.95, 1.67, 21.8], [-3.3, 6.04, 23.36], [-3.3, 4.3, 23.94], [-4.95, 1.26, 23.94], [-6.6, 2.57, 24.51], [-4.94, 0.84, 26.07], [-4.92, 5.2, 26.65], [-3.3, 2.16, 26.64], [-4.95, 3.48, 27.26], [-3.34, 1.61, 28.7], [-5.93, 0.42, 30.12], [-5.01, 3.07, 29.41], [-6.76, 4.5, 30.18], [-0.0, 0.64, 7.15], [-9.9, 5.0, 7.75], [-1.65, 1.77, 7.75], [-9.9, 3.21, 8.17], [-1.65, 1.6, 9.9], [-1.65, 5.95, 10.46], [-0.0, 2.92, 10.36], [-1.65, 4.2, 10.96], [-0.0, 2.47, 12.51], [-0.0, 0.73, 13.08], [-1.65, 3.78, 13.08], [-0.0, 5.08, 13.65], [-1.65, 3.36, 15.22], [-1.65, 1.62, 15.79], [-0.0, 4.67, 15.79], [-1.65, 5.98, 16.37], [-0.0, 4.26, 17.94], [-0.0, 2.52, 18.51], [-1.65, 5.56, 18.51], [-0.0, 0.78, 19.08], [-1.65, 5.15, 20.65], [-1.65, 3.41, 21.22], [-0.0, 0.37, 21.22], [-1.65, 1.67, 21.8], [-0.0, 6.04, 23.36], [-0.0, 4.3, 23.94], [-1.65, 1.26, 23.94], [-3.3, 2.57, 24.51], [-1.65, 0.84, 26.08], [-1.62, 5.22, 26.78], [-9.89, 2.19, 26.6], [-1.66, 3.48, 27.37], [-9.88, 1.58, 28.6], [-3.24, 0.06, 29.74], [-1.65, 2.74, 29.42], [-2.64, 4.6, 30.71], [-6.6, 0.64, 7.15], [-6.6, 5.0, 7.75], [-8.25, 1.77, 7.75], [-6.6, 3.21, 8.17], [-8.25, 1.6, 9.9], [-8.25, 5.95, 10.46], [-6.6, 2.92, 10.36], [-8.25, 4.2, 10.96], [-6.6, 2.47, 12.51], [-6.6, 0.73, 13.08], [-8.25, 3.78, 13.08], [-6.6, 5.08, 13.65], [-8.25, 3.36, 15.22], [-8.25, 1.62, 15.79], [-6.6, 4.67, 15.79], [-8.25, 5.98, 16.37], [-6.6, 4.26, 17.94], [-6.6, 2.52, 18.51], [-8.25, 5.56, 18.51], [-6.6, 0.78, 19.08], [-8.25, 5.15, 20.65], [-8.25, 3.41, 21.22], [-6.6, 0.37, 21.22], [-8.25, 1.67, 21.8], [-6.6, 6.04, 23.36], [-6.6, 4.3, 23.94], [-8.25, 1.26, 23.94], [-9.9, 2.57, 24.51], [-8.25, 0.83, 26.06], [-8.29, 5.18, 26.68], [-6.6, 2.14, 26.64], [-8.24, 3.45, 27.3], [-6.54, 1.67, 28.72], [-0.01, 6.02, 29.38], [-8.21, 2.8, 29.42], [-9.83, 5.03, 30.96], [-7.37, 0.46, 43.25], [-8.19, 1.98, 43.25], [-9.02, 0.45, 41.73], [-7.38, 0.45, 39.99], [-8.18, 1.97, 39.99], [-9.02, 0.45, 38.39], [-7.38, 0.45, 36.75], [-8.19, 1.97, 36.75], [-9.02, 0.46, 35.16], [-7.38, 0.45, 33.57], [-8.18, 1.98, 33.58], [-8.99, 0.45, 31.88], [-4.9, 5.02, 43.25], [-5.71, 0.45, 43.25], [-6.54, 5.02, 41.73], [-4.9, 5.02, 39.99], [-5.71, 0.45, 39.99], [-6.55, 5.02, 38.39], [-4.91, 5.02, 36.75], [-5.71, 0.45, 36.75], [-6.55, 5.01, 35.12], [-4.9, 5.02, 33.36], [-5.72, 0.45, 33.6], [-6.56, 5.02, 31.87], [-7.37, 3.5, 43.25], [-8.19, 5.02, 43.25], [-9.02, 3.5, 41.73], [-7.38, 3.5, 39.99], [-8.18, 5.02, 39.99], [-9.02, 3.5, 38.39], [-7.38, 3.5, 36.75], [-8.19, 5.02, 36.75], [-9.02, 3.5, 35.14], [-7.38, 3.51, 33.44], [-8.19, 5.02, 33.48], [-9.08, 3.53, 31.88], [-4.9, 1.98, 43.25], [-5.71, 3.5, 43.25], [-6.54, 1.98, 41.73], [-4.9, 1.97, 39.99], [-5.71, 3.49, 39.99], [-6.55, 1.97, 38.39], [-4.91, 1.97, 36.75], [-5.71, 3.5, 36.75], [-6.54, 1.98, 35.15], [-4.92, 1.98, 33.49], [-5.72, 3.5, 33.43], [-6.63, 1.88, 31.95], [-2.42, 0.46, 43.25], [-3.24, 1.98, 43.25], [-4.07, 0.45, 41.73], [-2.43, 0.45, 39.99], [-3.23, 1.97, 39.99], [-4.07, 0.45, 38.39], [-2.43, 0.45, 36.75], [-3.24, 1.97, 36.75], [-4.07, 0.45, 35.13], [-2.44, 0.45, 33.45], [-3.25, 2.0, 33.39], [-4.24, 0.56, 31.88], [-9.85, 5.02, 43.25], [-0.76, 0.45, 43.25], [-1.6, 5.02, 41.73], [-9.85, 5.02, 39.99], [-0.76, 0.45, 39.99], [-1.6, 5.02, 38.39], [-9.86, 5.02, 36.75], [-0.77, 0.45, 36.75], [-1.61, 5.02, 35.16], [-9.84, 5.03, 33.66], [-0.75, 0.45, 33.52], [-1.48, 5.09, 31.96], [-2.42, 3.5, 43.25], [-3.24, 5.02, 43.25], [-4.07, 3.5, 41.73], [-2.43, 3.5, 39.99], [-3.23, 5.02, 39.99], [-4.07, 3.5, 38.39], [-2.43, 3.5, 36.75], [-3.24, 5.02, 36.75], [-4.08, 3.5, 35.1], [-2.42, 3.51, 33.5], [-3.24, 5.03, 33.54], [-3.9, 3.67, 31.79], [-9.85, 1.98, 43.25], [-0.76, 3.5, 43.25], [-1.6, 1.98, 41.73], [-9.85, 1.97, 39.99], [-0.76, 3.49, 39.99], [-1.6, 1.97, 38.39], [-9.86, 1.97, 36.75], [-0.77, 3.5, 36.75], [-1.61, 1.98, 35.11], [-9.84, 1.98, 33.53], [-0.75, 3.51, 33.46], [-1.53, 1.89, 31.95]], "relaxed_positions_A": [[-3.3, 0.64, 7.15], [-3.3, 5.0, 7.75], [-4.95, 1.77, 7.75], [-3.3, 3.21, 8.17], [-4.95, 1.6, 9.9], [-4.95, 5.95, 10.46], [-3.3, 2.92, 10.36], [-4.95, 4.2, 10.96], [-3.3, 2.47, 12.51], [-3.3, 0.73, 13.08], [-4.95, 3.78, 13.08], [-3.3, 5.08, 13.65], [-4.95, 3.36, 15.22], [-4.95, 1.62, 15.79], [-3.3, 4.67, 15.79], [-4.95, 5.98, 16.37], [-3.3, 4.26, 17.94], [-3.3, 2.52, 18.51], [-4.95, 5.56, 18.51], [-3.3, 0.78, 19.08], [-4.95, 5.15, 20.65], [-4.95, 3.41, 21.22], [-3.3, 0.37, 21.22], [-4.95, 1.67, 21.8], [-3.3, 6.04, 23.36], [-3.3, 4.3, 23.94], [-4.95, 1.26, 23.94], [-6.6, 2.57, 24.51], [-5.0, 0.87, 26.07], [-4.94, 5.19, 26.36], [-3.3, 2.05, 26.67], [-4.86, 3.48, 26.93], [-3.56, 1.78, 28.84], [-6.58, 1.59, 30.44], [-4.7, 3.8, 29.07], [-6.88, 4.61, 31.48], [-0.0, 0.64, 7.15], [-9.9, 5.0, 7.75], [-1.65, 1.77, 7.75], [-9.9, 3.21, 8.17], [-1.65, 1.6, 9.9], [-1.65, 5.95, 10.46], [-0.0, 2.92, 10.36], [-1.65, 4.2, 10.96], [0.0, 2.47, 12.51], [0.0, 0.73, 13.08], [-1.65, 3.78, 13.08], [0.0, 5.08, 13.65], [-1.65, 3.36, 15.22], [-1.65, 1.62, 15.79], [0.0, 4.67, 15.79], [-1.65, 5.98, 16.37], [0.0, 4.26, 17.94], [0.0, 2.52, 18.51], [-1.65, 5.56, 18.51], [0.0, 0.78, 19.08], [-1.65, 5.15, 20.65], [-1.65, 3.41, 21.22], [0.0, 0.37, 21.22], [-1.65, 1.67, 21.8], [0.0, 6.04, 23.36], [0.0, 4.3, 23.94], [-1.65, 1.26, 23.94], [-3.3, 2.57, 24.51], [-1.66, 0.74, 26.09], [-1.63, 5.08, 26.68], [-9.92, 2.08, 26.62], [-1.66, 3.35, 27.35], [-9.71, 1.69, 28.74], [-4.43, 0.28, 29.93], [-1.66, 2.6, 29.47], [-2.59, 6.43, 31.41], [-6.6, 0.64, 7.15], [-6.6, 5.0, 7.75], [-8.25, 1.77, 7.75], [-6.6, 3.21, 8.17], [-8.25, 1.6, 9.9], [-8.25, 5.95, 10.46], [-6.6, 2.92, 10.36], [-8.25, 4.2, 10.96], [-6.6, 2.47, 12.51], [-6.6, 0.73, 13.08], [-8.25, 3.78, 13.08], [-6.6, 5.08, 13.65], [-8.25, 3.36, 15.22], [-8.25, 1.62, 15.79], [-6.6, 4.67, 15.79], [-8.25, 5.98, 16.37], [-6.6, 4.26, 17.94], [-6.6, 2.52, 18.51], [-8.25, 5.56, 18.51], [-6.6, 0.78, 19.08], [-8.25, 5.15, 20.65], [-8.25, 3.41, 21.22], [-6.6, 0.37, 21.22], [-8.25, 1.67, 21.8], [-6.6, 6.04, 23.36], [-6.6, 4.3, 23.94], [-8.25, 1.26, 23.94], [-9.9, 2.57, 24.51], [-8.21, 0.87, 26.07], [-8.3, 5.21, 26.5], [-6.59, 2.23, 26.66], [-8.32, 3.46, 26.93], [-6.56, 2.6, 28.85], [0.69, 5.98, 29.08], [-8.47, 3.58, 29.1], [-9.31, 6.22, 31.49], [-7.5, 0.06, 43.79], [-8.32, 1.59, 43.8], [-9.15, 0.06, 42.28], [-7.51, 0.06, 40.54], [-8.31, 1.58, 40.54], [-9.15, 0.06, 38.94], [-7.51, 0.06, 37.3], [-8.32, 1.58, 37.3], [-9.15, 0.07, 35.63], [-7.53, 0.08, 34.08], [-8.35, 1.59, 34.18], [-8.5, 1.68, 32.05], [-5.03, 4.63, 43.79], [-5.84, 0.06, 43.8], [-6.67, 4.63, 42.28], [-5.03, 4.63, 40.54], [-5.84, 0.06, 40.54], [-6.68, 4.63, 38.94], [-5.04, 4.63, 37.3], [-5.84, 0.06, 37.3], [-6.68, 4.65, 35.59], [-5.03, 4.65, 33.96], [-5.87, 0.08, 34.13], [-5.94, 6.06, 31.99], [-7.5, 3.11, 43.79], [-8.32, 4.63, 43.8], [-9.15, 3.11, 42.28], [-7.51, 3.1, 40.54], [-8.31, 4.63, 40.54], [-9.15, 3.1, 38.94], [-7.51, 3.1, 37.3], [-8.32, 4.63, 37.3], [-9.15, 3.13, 35.62], [-7.54, 3.12, 34.06], [-8.35, 4.64, 34.14], [-8.6, 4.56, 31.96], [-5.03, 1.59, 43.79], [-5.84, 3.11, 43.8], [-6.67, 1.58, 42.28], [-5.03, 1.58, 40.54], [-5.84, 3.1, 40.54], [-6.68, 1.58, 38.94], [-5.04, 1.58, 37.3], [-5.84, 3.1, 37.3], [-6.69, 1.59, 35.61], [-5.05, 1.59, 34.04], [-5.87, 3.13, 34.18], [-5.95, 3.19, 32.12], [-2.55, 0.06, 43.79], [-3.37, 1.59, 43.8], [-4.2, 0.06, 42.28], [-2.56, 0.06, 40.54], [-3.36, 1.58, 40.54], [-4.2, 0.06, 38.94], [-2.56, 0.06, 37.3], [-3.37, 1.58, 37.3], [-4.23, 0.05, 35.61], [-2.57, 0.07, 34.17], [-3.39, 1.58, 34.17], [-3.62, 1.75, 32.03], [-9.97, 4.63, 43.79], [-0.89, 0.06, 43.8], [-1.72, 4.63, 42.28], [-9.98, 4.63, 40.54], [-0.89, 0.06, 40.54], [-1.73, 4.63, 38.94], [-9.99, 4.63, 37.3], [-0.89, 0.06, 37.3], [-1.75, 4.64, 35.64], [-10.01, 4.64, 34.09], [-0.92, 0.09, 34.23], [-1.05, 5.92, 32.16], [-2.55, 3.11, 43.79], [-3.37, 4.63, 43.8], [-4.2, 3.11, 42.28], [-2.56, 3.1, 40.54], [-3.36, 4.63, 40.54], [-4.2, 3.1, 38.94], [-2.56, 3.1, 37.3], [-3.37, 4.63, 37.3], [-4.21, 3.13, 35.58], [-2.57, 3.11, 34.03], [-3.37, 4.65, 34.14], [-3.5, 4.76, 31.92], [-9.97, 1.59, 43.79], [-0.89, 3.11, 43.8], [-1.72, 1.58, 42.28], [-9.98, 1.58, 40.54], [-0.89, 3.1, 40.54], [-1.73, 1.58, 38.94], [-9.99, 1.58, 37.3], [-0.89, 3.1, 37.3], [-1.75, 1.6, 35.64], [-10.0, 1.6, 34.11], [-0.92, 3.11, 34.22], [-1.09, 3.29, 32.09]], "largest_force_eV_per_A": 0.066}, "notes_on_the_results": {"warnings": ["The Fermi level has reached r²SCAN's own conduction band, whose carriers hold it back, so the barriers are less sure. The edges are read just behind the relaxed atoms.", "The joined cell has rearranged, moving an atom of O in CuInO₂ by 2.6 Å and an atom of Al in AlB₂ by 1.9 Å, and another search could end elsewhere.", "The crystals have begun to react or mix, and the values include that. These atoms have lost at least half of their shortest bonds to their own crystal, and are bonded to the other: 1 Cu of CuInO₂ (from O to Al) and 2 O of CuInO₂ (from Cu to Al)."]}, "run_times": ["structure search with the learned potential PET-MAD and D3 (204 atoms): 452 s on 16 vCPUs (AMD EPYC).", "r²SCAN+rVV10 potentials and edges of a bulk crystal in our DFT code (4 atoms): 5 s on 16 vCPUs (AMD EPYC).", "HSE06 band edges of a bulk crystal in our DFT code (4 atoms): 9 s on 16 vCPUs (AMD EPYC).", "r²SCAN+rVV10 relaxation of a slab in our DFT code, 5 runs (96 to 204 atoms): 42 to 1,882 s each on 16 vCPUs (Intel Xeon).", "r²SCAN+rVV10 single point of a slab in our DFT code, 2 runs (204 atoms): 319 to 475 s each on 60 vCPUs (Intel Xeon).", "r²SCAN+rVV10 single point of a slab in our DFT code, 3 runs (96 to 108 atoms): 37 to 234 s each on 16 vCPUs (Intel Xeon)."]}